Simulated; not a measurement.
{"material": "I4/m Ba₂CaWO₆(101) on Pn-3m Cu₂O(111)", "family": "junctions of semiconductors and insulators", "design": {"substrate": "Cu2O", "film": "Ba2CaWO6", "fit": 1}, "method": "One abrupt interface between two stoichiometric slabs in vacuum, at 0 K, with the film strained to the substrate. Indices are on the axes of each space group's standard setting. Each crystal was relaxed beforehand in r²SCAN+rVV10 in VASP. The learned potential PET-MAD ranked its faces and endings, and with D3 chose the arrangement, and but for magnetic metals and some other magnets set the film's thinning and inner displacements and each slab's far face, which DFT holds as they are. r²SCAN+rVV10 in our DFT code (PAW, 480 eV, dipole correction) relaxed up to 6 Å on each side of the interface, and the same atoms of each slab alone, for up to three pairs of endings. The values are those of the pair with the highest work of separation less the cost of its two cuts, which is the potential's less what the bare slabs gain in DFT. Band edges are those of the unstrained bulk crystals in HSE06, plus any spin–orbit shift from r²SCAN in VASP, lined up by the atoms' potentials in each slab's middle, and followed to the interface along any field there.", "check_against_measurements": {"summary": "The valence offsets were compared with published measurements on 103 pairs, whatever face was measured, and the conduction offsets on 40, many of them derived from measured gaps. They were 0.91 and 0.93 eV off (root mean square). Half of the valence offsets were within 0.38 eV, but 19 missed by over 1 eV, and the worst by 3.9 eV. Sorted afterwards, those with a face that is said to be made neutral by a partly filled plane, or with a warning of a field, did no better than predicting no change, and those with a gap of over 6 eV were about 1.2 eV off. The work and the dipole are unchecked. About a fifth of the library was added after this comparison: most of its magnets, ordered alloys and semimetals, every crystal of over 24 atoms, and those with Pr, Nd or a noble gas.", "properties": {"valence offset": {"bar": "missed, with a mean error in a change of 0.92 eV, against a bar of 0.35 and 1.76 for predicting no change", "least_change_taken_as_resolved": "0.95 eV"}, "conduction offset": {"bar": "missed, with a mean error in a change of 0.70 eV, against a bar of 0.35 and 1.42 for predicting no change", "least_change_taken_as_resolved": "0.95 eV"}}}, "known_limit": "Our DFT code often warns that a k-mesh, which is shifted off Γ, lacks the crystal's symmetry. For 107 bulk crystals with that warning, the HSE06 gaps were within 0.1 eV of VASP's. Its effect on the slabs is untested.", "warnings": ["Nothing tests how far the two crystals would react in time, or whether this interface could be grown. Other faces, endings or oxygen contents can give very different values."], "caution": "Some of these results are doubtful; see the notes after them.", "substrate": {"formula": "Cu2O", "space_group": "Pn-3m", "lattice_lengths_A": [4.24, 4.24, 4.24], "face": "(111)", "cells_in_the_ending": 1, "outer_planes_before_relaxing": "O, Cu₄ at 0.6 Å, O at 1.2 Å, O at 2.4 Å", "on_the_relaxed_bare_face": "each element's outermost atom lies at a depth of 0.0 Å for O and 0.6 Å for Cu", "hse06_gap_eV": 1.95, "r2scan_rvv10_gap_without_spin_orbit_coupling_eV": 0.79, "spin_orbit_coupling_included": true, "bare_ionisation_energy_eV": 5.67, "bare_electron_affinity_eV": 3.72}, "film": {"formula": "Ba2CaWO6", "space_group": "I4/m", "lattice_lengths_A": [5.925, 5.925, 8.382], "face": "(101)", "cells_in_the_ending": 2, "outer_planes_before_relaxing": "Ca, Ba₂O₆ at 1.3 Å, W₂ at 2.4 Å", "on_the_relaxed_bare_face": "each element's outermost atom lies at a depth of 0.0 Å for Ca, 0.9 Å for O, 1.1 Å for Ba and 2.0 Å for W", "note": "The lattice lengths are the unstrained crystal's, and the bare levels the strained film's.", "hse06_gap_eV": 4.25, "r2scan_rvv10_gap_without_spin_orbit_coupling_eV": 3.27, "spin_orbit_coupling_included": true, "bare_ionisation_energy_eV": 4.38, "bare_electron_affinity_eV": 0.14}, "fit": "2 cells of Ba₂CaWO₆(101) on 2 of Cu₂O(111), with [1-1-1] along [10-1], in 62.3 Å² and 188 atoms; the film is strained by +1.2% and +1.2% in the plane and −0.8% along its normal", "values": {"valence_offset_eV": -1.11, "conduction_offset_eV": 1.18, "work_of_separation_J_per_m2": 1.36, "shortest_distance_across_A": 1.84, "interface_dipole_eV": -2.4, "alignment": "straddling (type I), with the lower conduction edge in Cu₂O and the higher valence edge in Cu₂O"}, "standard_errors": {}, "definitions": {"valence_offset_eV": "The film's valence edge less the substrate's.", "conduction_offset_eV": "The film's conduction edge less the substrate's.", "work_of_separation_J_per_m2": "The energy to part the interface into two relaxed slabs, with the film still strained.", "shortest_distance_across_A": "The shortest distance between an atom of the substrate and one of the film.", "interface_dipole_eV": "How far joining raises the film's levels against the substrate's, from where a common vacuum level puts them."}, "search": ["the learned potential PET-MAD, with D3's dispersion, relaxed 32 placings, and has a work of separation of 1.45 J/m² for this one", "Cu₂O ends, before relaxing and in one cell of its face, in O, Cu₄ at 0.6 Å, O at 1.2 Å, O at 2.4 Å", "Ba₂CaWO₆(101) is made neutral by a partly filled outer plane, and ends, before relaxing and in 2 cells of its face, in Ca, Ba₂O₆ at 1.3 Å, W₂ at 2.4 Å"], "other_endings": [], "bonding": "shortest distance across 1.84 Å (O–Cu, the film's atom first); contacts within 1.17 times their covalent radii and 0.7 Å of both atoms' shortest: O–Cu 3.2 per nm² at 1.84–1.88 Å, Ca–O 3.2 per nm² at 2.41–2.44 Å, Ba–O 3.2 per nm² at 2.56–2.75 Å, Ca–Cu 3.2 per nm² at 2.73–3.05 Å, Ba–Cu 3.2 per nm² at 3.11–3.25 Å", "structure": {"cell_A": [[5.996, 0.0, 0.0], [0.0, 10.385, 0.0], [0.0, 0.0, 53.76]], "symbols": "O Cu Cu Cu Cu O O Cu Cu Cu Cu O O Cu Cu Cu Cu O O Cu Cu Cu Cu O O Cu Cu Cu Cu O O Cu Cu Cu Cu O O Cu Cu Cu Cu O O Cu Cu Cu Cu O O Cu Cu Cu Cu O O Cu Cu Cu Cu O O Cu Cu Cu Cu O O Cu Cu Cu Cu O O Cu Cu Cu Cu O O Cu Cu Cu Cu O O Cu Cu Cu Cu O O Cu Cu Cu Cu O O Cu Cu Cu Cu O O Cu Cu Cu Cu O Ca Ba Ba O O O O O O W W O O O O O O Ba Ba Ca Ca Ba Ba O O O O O O W W O O O O O O Ba Ba Ca Ca Ba Ba O O O O O O W W O O O O O O Ba Ba Ca Ca Ba Ba O O O O O O W W O O O O O O Ba Ba Ca", "substrate_atoms": 108, "positions_from_the_learned_potential_A": [[3.0, 1.24, 6.72], [0.07, 2.38, 7.61], [4.49, 0.47, 7.4], [1.52, 0.44, 7.38], [2.97, 2.92, 7.39], [6.0, 9.9, 7.88], [5.98, 3.45, 9.17], [0.0, 10.16, 9.72], [1.47, 2.62, 9.84], [4.5, 2.6, 9.84], [2.99, 10.37, 9.75], [2.99, 1.71, 10.36], [0.0, 0.0, 11.55], [3.0, 1.73, 12.17], [4.5, 4.33, 12.17], [1.5, 4.33, 12.17], [6.0, 1.73, 12.17], [6.0, 3.46, 12.78], [3.0, 1.73, 14.0], [6.0, 3.46, 14.61], [4.5, 0.87, 14.61], [1.5, 0.87, 14.61], [3.0, 3.46, 14.61], [0.0, 0.0, 15.23], [0.0, 3.46, 16.45], [0.0, 0.0, 17.06], [1.5, 2.6, 17.06], [4.5, 2.6, 17.06], [3.0, -0.0, 17.06], [3.0, 1.73, 17.67], [0.0, 0.0, 18.9], [3.0, 1.73, 19.51], [4.5, 4.33, 19.51], [1.5, 4.33, 19.51], [0.0, 1.73, 19.51], [0.0, 3.46, 20.12], [3.0, 1.73, 21.35], [0.0, 3.46, 21.96], [4.5, 0.87, 21.96], [1.5, 0.87, 21.96], [3.0, 3.46, 21.96], [6.0, 0.0, 22.55], [5.98, 3.46, 23.78], [0.24, 0.02, 24.37], [1.52, 2.62, 24.4], [4.46, 2.62, 24.44], [2.89, 0.14, 24.24], [2.98, 1.78, 25.18], [0.23, 10.3, 26.24], [2.81, 1.91, 27.09], [4.43, 4.36, 26.59], [1.36, 4.37, 26.66], [0.12, 1.75, 26.42], [5.89, 3.42, 27.1], [0.0, 6.44, 6.72], [3.06, 7.57, 7.61], [1.49, 5.67, 7.4], [4.52, 5.64, 7.38], [5.97, 8.12, 7.39], [3.0, 4.71, 7.88], [2.98, 8.65, 9.17], [3.0, 4.97, 9.72], [4.47, 7.81, 9.84], [1.5, 7.8, 9.84], [5.99, 5.18, 9.75], [5.98, 6.91, 10.36], [3.0, 5.19, 11.55], [0.0, 6.92, 12.17], [1.5, 9.52, 12.17], [4.5, 9.52, 12.17], [3.0, 6.92, 12.17], [3.0, 8.65, 12.78], [0.0, 6.92, 14.0], [3.0, 8.65, 14.61], [1.5, 6.06, 14.61], [4.5, 6.06, 14.61], [6.0, 8.65, 14.61], [3.0, 5.19, 15.23], [3.0, 8.65, 16.45], [3.0, 5.19, 17.06], [4.5, 7.79, 17.06], [1.5, 7.79, 17.06], [0.0, 5.19, 17.06], [0.0, 6.92, 17.67], [3.0, 5.19, 18.9], [0.0, 6.92, 19.51], [1.5, 9.52, 19.51], [4.5, 9.52, 19.51], [3.0, 6.92, 19.51], [3.0, 8.65, 20.12], [0.0, 6.92, 21.35], [3.0, 8.65, 21.96], [1.5, 6.06, 21.96], [4.5, 6.06, 21.96], [0.0, 8.65, 21.96], [3.0, 5.19, 22.55], [3.0, 8.68, 23.77], [2.94, 5.23, 24.39], [4.54, 7.66, 24.22], [1.51, 7.77, 24.42], [0.01, 5.2, 24.42], [0.02, 6.91, 25.14], [2.9, 5.29, 26.23], [5.87, 6.82, 27.04], [1.91, 9.57, 26.52], [4.45, 9.55, 25.77], [3.2, 7.09, 26.42], [3.42, 8.76, 27.15], [2.63, 7.77, 47.04], [5.6, 9.72, 45.8], [2.6, 4.13, 45.9], [2.37, 9.63, 46.04], [5.26, 4.56, 46.01], [1.19, 6.58, 46.04], [4.02, 1.48, 45.92], [1.27, 1.78, 45.86], [4.46, 7.19, 46.12], [2.58, 0.87, 44.94], [5.59, 6.04, 44.99], [3.87, 10.26, 43.8], [0.85, 5.09, 43.86], [1.17, 0.14, 43.75], [4.1, 5.5, 43.86], [2.75, 2.42, 43.75], [5.79, 7.63, 43.83], [2.57, 7.83, 43.61], [5.58, 2.58, 43.78], [5.58, 9.51, 42.47], [2.58, 4.34, 42.49], [2.58, 0.86, 41.31], [5.58, 6.06, 41.31], [5.53, 1.05, 41.24], [2.53, 6.24, 41.24], [3.95, 8.57, 41.2], [0.95, 3.37, 41.2], [4.22, 3.44, 41.18], [1.22, 8.63, 41.18], [5.58, 2.6, 40.1], [2.58, 7.79, 40.1], [0.93, 1.75, 39.02], [3.93, 6.94, 39.02], [4.21, 1.81, 39.0], [1.21, 7.01, 39.0], [5.62, 4.15, 38.96], [2.62, 9.34, 38.96], [5.58, 9.52, 38.89], [2.58, 4.33, 38.89], [2.58, 0.86, 37.7], [5.58, 6.06, 37.7], [5.57, 2.59, 36.51], [2.58, 7.79, 36.51], [2.53, 2.78, 36.44], [5.53, 7.97, 36.44], [0.95, 10.3, 36.4], [3.95, 5.1, 36.4], [1.22, 5.17, 36.38], [4.22, 10.36, 36.38], [2.58, 4.33, 35.3], [5.57, 9.52, 35.3], [3.93, 3.48, 34.22], [0.93, 8.67, 34.22], [1.21, 3.54, 34.19], [4.2, 8.74, 34.19], [2.62, 5.88, 34.16], [5.62, 0.68, 34.16], [2.58, 0.87, 34.09], [5.57, 6.06, 34.09], [5.57, 2.59, 32.9], [2.58, 7.79, 32.87], [2.58, 4.27, 31.66], [5.6, 9.47, 31.81], [5.48, 4.61, 31.8], [2.41, 9.84, 31.83], [3.86, 1.79, 31.49], [0.89, 7.02, 31.48], [4.26, 7.09, 31.4], [1.23, 1.88, 31.4], [5.58, 5.94, 30.45], [2.54, 0.77, 30.45], [0.97, 5.04, 29.65], [3.95, 10.09, 29.76], [4.17, 5.17, 29.55], [1.11, 10.27, 29.55], [5.75, 7.29, 28.85], [2.75, 1.96, 28.93], [5.52, 2.66, 29.49], [2.55, 7.51, 29.43], [5.44, 9.45, 28.32]], "relaxed_positions_A": [[3.0, 1.24, 6.72], [0.07, 2.38, 7.61], [4.49, 0.47, 7.4], [1.52, 0.44, 7.38], [2.97, 2.92, 7.39], [6.0, 9.9, 7.88], [5.98, 3.45, 9.17], [0.0, 10.16, 9.72], [1.47, 2.62, 9.84], [4.5, 2.6, 9.84], [2.99, 10.37, 9.75], [2.99, 1.71, 10.36], [0.0, 0.0, 11.55], [3.0, 1.73, 12.17], [4.5, 4.33, 12.17], [1.5, 4.33, 12.17], [6.0, 1.73, 12.17], [6.0, 3.46, 12.78], [3.0, 1.73, 14.0], [6.0, 3.46, 14.61], [4.5, 0.87, 14.61], [1.5, 0.87, 14.61], [3.0, 3.46, 14.61], [0.0, 0.0, 15.23], [0.0, 3.46, 16.45], [0.0, 0.0, 17.06], [1.5, 2.6, 17.06], [4.5, 2.6, 17.06], [3.0, 0.0, 17.06], [3.0, 1.73, 17.67], [0.0, 0.0, 18.9], [3.0, 1.73, 19.51], [4.5, 4.33, 19.51], [1.5, 4.33, 19.51], [0.0, 1.73, 19.51], [0.0, 3.46, 20.12], [3.0, 1.73, 21.35], [0.0, 3.46, 21.96], [4.5, 0.87, 21.96], [1.5, 0.87, 21.96], [3.0, 3.46, 21.96], [6.0, 0.0, 22.56], [5.97, 3.47, 23.78], [0.22, 0.01, 24.38], [1.52, 2.64, 24.41], [4.44, 2.64, 24.44], [2.89, 0.15, 24.24], [2.97, 1.79, 25.18], [0.23, 10.31, 26.25], [2.83, 1.86, 27.1], [4.42, 4.39, 26.63], [1.35, 4.4, 26.68], [0.1, 1.75, 26.43], [5.87, 3.42, 27.1], [0.0, 6.44, 6.72], [3.06, 7.57, 7.61], [1.49, 5.67, 7.4], [4.52, 5.64, 7.38], [5.97, 8.12, 7.39], [3.0, 4.71, 7.88], [2.98, 8.65, 9.17], [3.0, 4.97, 9.72], [4.47, 7.81, 9.84], [1.5, 7.8, 9.84], [5.99, 5.18, 9.75], [5.98, 6.91, 10.36], [3.0, 5.19, 11.55], [0.0, 6.92, 12.17], [1.5, 9.52, 12.17], [4.5, 9.52, 12.17], [3.0, 6.92, 12.17], [3.0, 8.65, 12.78], [0.0, 6.92, 14.0], [3.0, 8.65, 14.61], [1.5, 6.06, 14.61], [4.5, 6.06, 14.61], [6.0, 8.65, 14.61], [3.0, 5.19, 15.23], [3.0, 8.65, 16.45], [3.0, 5.19, 17.06], [4.5, 7.79, 17.06], [1.5, 7.79, 17.06], [0.0, 5.19, 17.06], [0.0, 6.92, 17.67], [3.0, 5.19, 18.9], [0.0, 6.92, 19.51], [1.5, 9.52, 19.51], [4.5, 9.52, 19.51], [3.0, 6.92, 19.51], [3.0, 8.65, 20.12], [0.0, 6.92, 21.35], [3.0, 8.65, 21.96], [1.5, 6.06, 21.96], [4.5, 6.06, 21.96], [0.0, 8.65, 21.96], [3.0, 5.19, 22.56], [2.98, 8.69, 23.77], [2.94, 5.22, 24.4], [4.53, 7.73, 24.27], [1.49, 7.77, 24.43], [-0.01, 5.22, 24.43], [-0.01, 6.93, 25.14], [2.88, 5.3, 26.24], [5.88, 6.8, 27.06], [1.91, 9.6, 26.56], [4.42, 9.65, 25.83], [3.17, 7.1, 26.42], [3.41, 8.76, 27.17], [2.65, 7.75, 47.05], [5.61, 9.69, 45.81], [2.62, 4.11, 45.92], [2.39, 9.6, 46.05], [5.27, 4.53, 46.02], [1.2, 6.55, 46.05], [4.03, 1.46, 45.93], [1.28, 1.75, 45.88], [4.48, 7.16, 46.13], [2.6, 0.85, 44.96], [5.61, 6.01, 45.01], [3.89, 10.24, 43.81], [0.87, 5.07, 43.87], [1.19, 0.11, 43.77], [4.12, 5.47, 43.87], [2.77, 2.39, 43.76], [5.81, 7.61, 43.84], [2.59, 7.8, 43.62], [5.6, 2.55, 43.79], [5.59, 9.48, 42.48], [2.6, 4.31, 42.5], [2.6, 0.84, 41.32], [5.59, 6.03, 41.32], [5.55, 1.02, 41.26], [2.55, 6.22, 41.26], [3.97, 8.54, 41.22], [0.97, 3.35, 41.22], [4.24, 3.42, 41.19], [1.24, 8.61, 41.19], [5.59, 2.57, 40.12], [2.6, 7.76, 40.12], [0.95, 1.72, 39.04], [3.95, 6.92, 39.04], [4.22, 1.79, 39.01], [1.23, 6.98, 39.01], [5.64, 4.12, 38.97], [2.64, 9.31, 38.97], [5.59, 9.5, 38.91], [2.59, 4.3, 38.91], [2.59, 0.84, 37.71], [5.59, 6.03, 37.71], [5.59, 2.57, 36.52], [2.59, 7.76, 36.52], [2.55, 2.75, 36.46], [5.54, 7.95, 36.46], [0.97, 10.27, 36.42], [3.97, 5.08, 36.42], [1.24, 5.15, 36.39], [4.24, 10.34, 36.39], [2.59, 4.3, 35.31], [5.59, 9.49, 35.31], [3.95, 3.45, 34.24], [0.95, 8.65, 34.24], [1.22, 3.52, 34.21], [4.22, 8.71, 34.21], [2.64, 5.85, 34.17], [5.64, 0.66, 34.17], [2.59, 0.84, 34.1], [5.59, 6.03, 34.1], [5.58, 2.56, 32.91], [2.6, 7.77, 32.89], [2.59, 4.24, 31.69], [5.61, 9.45, 31.83], [5.49, 4.59, 31.82], [2.41, 9.81, 31.86], [3.88, 1.76, 31.51], [0.92, 6.98, 31.5], [4.28, 7.07, 31.42], [1.24, 1.86, 31.4], [5.59, 5.91, 30.46], [2.55, 0.73, 30.47], [0.98, 5.0, 29.67], [3.97, 10.04, 29.79], [4.18, 5.14, 29.57], [1.11, 10.24, 29.57], [5.77, 7.27, 28.87], [2.78, 1.91, 28.93], [5.52, 2.63, 29.51], [2.56, 7.48, 29.45], [5.44, 9.41, 28.35]], "largest_force_eV_per_A": 0.053}, "notes_on_the_results": {"warnings": ["Ba₂CaWO₆'s bare levels, and so the dipole, are those of its partly filled plane, and may be far from a real surface's. So may the line-up, where the crystals hardly bond."]}, "run_times": ["structure search with the learned potential PET-MAD and D3 (188 atoms): 472 s on 16 vCPUs (AMD EPYC).", "r²SCAN+rVV10 potentials and edges of a bulk crystal in our DFT code, 2 runs (6 to 10 atoms): 6 to 16 s each on 16 vCPUs (AMD EPYC, Intel Xeon).", "HSE06 band edges of a bulk crystal in our DFT code, 2 runs (6 to 10 atoms): 9 to 11 s each on 16 vCPUs (AMD EPYC).", "r²SCAN+rVV10 relaxation of a slab in our DFT code, 3 runs (80 to 188 atoms): 69 to 1,142 s each on 16 vCPUs (AMD EPYC).", "r²SCAN+rVV10 single point of a slab in our DFT code, 3 runs (80 to 188 atoms): 33 to 288 s each on 16 vCPUs (AMD EPYC)."]}